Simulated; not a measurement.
{"series": "Adsorption of EtOH on β-Si₃N₄(0001)", "what_changes": "how the surface is ended", "about": "These values are gathered from the members' own records, and the series may have further members that aren't given here. A pair of members is compared in the methods that have both. The methods disagree on it if two put it in opposite orders, each by more than any stated margin, and it's otherwise too close to tell if one is within that margin. Signs are counted likewise. A percentage is null where the mean size is within the margin. Agreement between methods doesn't show that they're right.", "quantities": [{"quantity": "adsorption energy, in eV", "methods_and_checks": ["Plane-wave PAW DFT, with one adsorbate in a periodic slab's cell. A learned potential proposed the poses, r²SCAN+rVV10 relaxed the best, and the other functionals took its lowest structure, which they relaxed again on metals and left as it was elsewhere, so another form may be lower in them. Each value is for the lowest structure found in which the adsorbate stays whole, counted from the clean slab and the free adsorbate, and is negative for binding. A member that reacted in every start, or in effect in its lowest structure, is missing. Reactions weren't searched for and no barrier was calculated, so a member with no remark on a lower product may be only metastable too. Members can also differ in their cell, as each one's coverage shows, and unlike surfaces in their slab's thickness and in how fully they're ended."], "members": [{"member": "bare β-Si₃N₄(0001)", "note": "0.7 per nm²; O bonded to the surface's Si at 1.80 Å; counted from a metastable form of the clean slab; the search also met a lower product of a reaction, at -4.03 eV in r²SCAN+rVV10; its class is unchecked against measurements; its own record has a doubt. ", "r²SCAN+rVV10": -1.89, "rev-vdW-DF2": -1.68, "RPBE-D3": -1.5, "HSE06-D3": -1.9, "ωB97M-V": -1.94}, {"member": "β-Si₃N₄(0001) with 6.0 Cl and 6.0 NH per nm²", "note": "0.7 per nm²; no bond to the surface; the search also met a lower product of a reaction, at -0.60 eV in r²SCAN+rVV10; its class is unchecked against measurements", "r²SCAN+rVV10": -0.28, "rev-vdW-DF2": -0.24, "RPBE-D3": -0.25, "HSE06-D3": -0.27, "ωB97M-V": -0.29}, {"member": "β-Si₃N₄(0001) with 6.0 F and 6.0 NH per nm²", "note": "0.7 per nm²; hydrogen-bonded; its class is unchecked against measurements", "r²SCAN+rVV10": -0.58, "rev-vdW-DF2": -0.51, "RPBE-D3": -0.51, "HSE06-D3": -0.54, "ωB97M-V": -0.58}, {"member": "β-Si₃N₄(0001) with 6.0 Si–H and 6.0 NH per nm²", "note": "0.7 per nm²; hydrogen-bonded; its class is unchecked against measurements", "r²SCAN+rVV10": -0.54, "rev-vdW-DF2": -0.49, "RPBE-D3": -0.51, "HSE06-D3": -0.54, "ωB97M-V": -0.55}, {"member": "β-Si₃N₄(0001) with 6.0 NH₂ and 6.0 NH per nm²", "note": "0.7 per nm²; hydrogen-bonded; its class is unchecked against measurements", "r²SCAN+rVV10": -0.57, "rev-vdW-DF2": -0.52, "RPBE-D3": -0.58, "HSE06-D3": -0.55, "ωB97M-V": -0.54}, {"member": "β-Si₃N₄(0001) with 6.0 OH and 6.0 NH per nm²", "note": "0.7 per nm²; hydrogen-bonded; counted from a metastable form of the clean slab; its class is unchecked against measurements", "r²SCAN+rVV10": -0.79, "rev-vdW-DF2": -0.73, "RPBE-D3": -0.66, "HSE06-D3": -0.75, "ωB97M-V": -0.76}], "agreement": {"margin": 0.05, "all methods": {"on_each_member's_sign": {"agree": 6, "disagree": 0}, "on_each_pair's_order": {"agree": 12, "disagree": 0, "too_close_to_tell": 3}}, "rev-vdW-DF2 against r²SCAN+rVV10": {"on_each_member's_sign": {"agree": 6, "disagree": 0}, "on_each_pair's_order": {"agree": 12, "disagree": 0, "too_close_to_tell": 3}, "mean_difference": 0.08, "mean_absolute_difference_as_percent_of_the_mean_size": 10.3, "mean_absolute_difference_in_changes_between_members_as_percent_of_their_mean_size": 10.4}, "RPBE-D3 against r²SCAN+rVV10": {"on_each_member's_sign": {"agree": 6, "disagree": 0}, "on_each_pair's_order": {"agree": 12, "disagree": 0, "too_close_to_tell": 3}, "mean_difference": 0.107, "mean_absolute_difference_as_percent_of_the_mean_size": 14.2, "mean_absolute_difference_in_changes_between_members_as_percent_of_their_mean_size": 26.6}, "HSE06-D3 against r²SCAN+rVV10": {"on_each_member's_sign": {"agree": 6, "disagree": 0}, "on_each_pair's_order": {"agree": 12, "disagree": 0, "too_close_to_tell": 3}, "mean_difference": 0.0167, "mean_absolute_difference_as_percent_of_the_mean_size": 2.6, "mean_absolute_difference_in_changes_between_members_as_percent_of_their_mean_size": 4.3}, "ωB97M-V against r²SCAN+rVV10": {"on_each_member's_sign": {"agree": 6, "disagree": 0}, "on_each_pair's_order": {"agree": 12, "disagree": 0, "too_close_to_tell": 3}, "mean_difference": -0.00167, "mean_absolute_difference_as_percent_of_the_mean_size": 2.8, "mean_absolute_difference_in_changes_between_members_as_percent_of_their_mean_size": 6.0}}}]}